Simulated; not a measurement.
{"title": "Electromigration barriers: the Al vacancy in CuAl2", "crystal": {"formula": "CuAl2", "structure": "θ phase", "space group": "I4/mcm (140)", "r²SCAN conventional cell's edges in Å, and its angles": [6.002, 6.002, 4.799, 90.0, 90.0, 90.0]}, "method": "Plane-wave PAW DFT in our DFT code, in a periodic cell of 96 sites, at the perfect crystal's lattice at 0 K, with no spin–orbit coupling or zero-point energy. The learned potential PET-MAD proposed the starting structures, and gives none of the values. Structures and vibrations are r²SCAN's, without spin, with 0.25 eV of Gaussian smearing and k-points about 0.26 Å⁻¹ apart. Energies are single points on an interpolated mesh that is three times as fine, extrapolated from 0.15 eV of smearing to none, each with a search for lower electronic and magnetic states at 0.37 Å⁻¹. PBEsol and RPBE take those structures, scaled to their own volumes of the crystal. The smooth cutoff's middle is 450 eV in r²SCAN and 360 eV in the others. Each energy is corrected to zero pressure, by r²SCAN's stress and bulk modulus.", "lab_check": "This method missed its lab check. The main method differed from the measured values of 12 energies of vacancies' formation and migration by 12% on average; 5 elements' activation energies of self-diffusion by 3% on average; 5 elements' diffusion coefficients at high temperatures by a factor of 6.9 on average (all too low); 7 tracers' activation energies in compounds by 27% on average (5 too high); and 4 tracers' diffusion coefficients in compounds by a factor of 110 on average (all too low). Those are in Al, Co, Cu, Mo, MoSi2, Ni2Si, Ni3Al, NiAl, TiAl and W, and we found no firm value for Ru, Rh or Ir. Only the compounds' tracers were outside our limits. Compounds were taken as exactly stoichiometric, though a slight excess of one element can move their energies by more than these misses.", "our_tests": "In r²SCAN, in five or six crystals of high symmetry, cells of over twice the size moved 24 single defects' formation energies by 2% on average (0.13 eV at most), and 10 vacancies' barriers by 2% (0.08 eV). One of those cells' 9 searches for an interstitial missed its lowest form, by 0.2 eV. Denser k-points moved such energies by under 1% on average, and prefactors by up to threefold. A second search, on another potential, repeated 20 of 20 defects' barriers, and VASP's single points differed on 13 by under 1% on average (0.04 eV at most). A search can still miss a lower form or route. ", "about": "As this defect travels it carries 1 Al atom the other way. A migration barrier is the highest saddle of the lowest route found on which the defect advances without end, over the lowest form that has the same atoms, which needn't lie on that route. How much it carries depends on its number too, so the activation energy adds its formation energy, with atoms taken from or given to the bulk. That is an effective energy at 300 °C, with the chemical potentials that the bulk's single defects set at the exact composition. Rates are from classical harmonic transition-state theory, with the forms in equilibrium with each other, and are poor for barriers under about 0.15 eV. All methods use r²SCAN's vibrations of all the free atoms, in which any mode under 1.0 THz counts as that, but for a saddle's unstable one. Diffusion is that of a walk on the listed hops. A hop with no prefactor of its own takes that of r²SCAN's limiting one, and a form with no vibrations of its own takes the entropy of r²SCAN's lowest. The walk's count of parallel paths can be threefold off. The temperatures stand for a working chip, an accelerated test and the hottest step in making its wiring, at zero pressure. The current's force isn't calculated here. Lengths are in Å, volumes in Å³, charges in e and moments in μB. Bader charges are rough, and are left out where the program found their basins unstable.", "search": {"about": "The potential tried hops of near atoms of either element into an empty site, and of two in a chain where one alone fell back. The defect had to stay within about 5 Å across, with at most three further misplaced atoms or empty sites. It sought no saddle over 7 eV. r²SCAN screened the likely hops by single points, and refined the lowest routes by climbing-image elastic bands.", "on the potential": {"forms": 20, "elastic bands": 50}, "in r²SCAN": {"single points": 14, "relaxations": 1, "elastic bands": 2}}, "effective formation energy of its lowest form, eV": {"r²SCAN": 1.22, "PBEsol": 1.35, "RPBE": 1.14, "spread": "0.20 eV, or 17% of their mean size"}, "supercell": [[0.0, 12.0034, 0.0], [-12.0034, 0.0, 0.0], [-6.0017, 6.0017, 9.5986]], "perfect crystal, in r²SCAN": {"Al": {"mean Bader charge": 1.05, "mean Bader volume": 11.2}, "Cu": {"mean Bader charge": -2.1, "mean Bader volume": 20.8}}, "forms, with energies over each method's lowest": [{"form": 1, "energy, eV": {"r²SCAN": 0.0, "PBEsol": 0.0, "RPBE": 0.0}, "in r²SCAN": {"parts": [{"part": "Al vacancy", "neighbours": {"Cu": "4 at 2.59", "Al": "1 at 2.74, 2 at 2.75, 4 at 3.06, 2 at 3.16, 2 at 3.19"}, "neighbours in the perfect cell": {"Cu": "4 at 2.56", "Al": "1 at 2.70, 2 at 2.85, 4 at 3.07, 4 at 3.19"}, "neighbours' mean Bader charges": {"Cu": -1.86, "Al": 1.06}}], "structure": {"elements, in order": "Al63Cu32", "positions": [[-3.9569, 11.0473, 2.3969], [-3.94, 0.9627, 0.0003], [-5.0375, 2.0608, 2.3998], [-11.0299, 3.9625, -0.0003], [-9.9653, 11.0408, 2.3882], [-9.9622, 0.9559, 0.0001], [-11.031, 2.0375, 2.4037], [-8.0518, 6.9682, 2.4111], [-6.9453, 14.0607, 4.7855], [-6.9414, 3.9649, 2.3992], [-8.045, 5.0542, 4.8031], [-5.0408, 9.9759, 0.0], [-3.9974, 5.0048, 2.3215], [-3.9951, 6.9387, -0.0003], [-5.0621, 8.0587, 2.4095], [-2.0598, 6.9425, 2.4121], [-12.9563, 14.0513, 4.7992], [-12.9473, 3.9406, 2.4092], [-14.0501, 5.0522, 4.7938], [-11.0506, 9.955, -0.0002], [-9.9579, 5.0462, 2.3972], [-9.9692, 6.9518, -0.0004], [-11.0437, 8.044, 2.3997], [-11.0343, 9.9719, 4.7844], [-9.9589, 5.0455, 7.2019], [-9.9499, 6.9593, 4.7954], [-11.0391, 8.0625, 7.1987], [-8.0696, 12.9364, 2.4267], [-6.9549, 8.0491, 4.799], [-6.9652, 9.975, 2.4035], [-8.0487, 11.054, 4.8047], [-5.0467, 9.9574, 4.7993], [-15.9668, 5.039, 7.2108], [-3.9503, 6.9553, 4.7938], [-5.029, 8.0388, 7.1948], [-2.0342, 12.9537, 2.4113], [-12.9474, 8.0586, 4.8138], [-12.9623, 9.9624, 2.3999], [-14.0469, 11.0559, 4.7957], [-14.0537, 12.9701, 7.1873], [-6.9841, 2.0188, -0.0002], [-12.9436, 9.967, 7.1991], [-8.0392, 5.0627, -0.0001], [-11.0481, 3.9561, 4.7993], [-10.0003, 11.0051, 7.2779], [-9.9521, 12.9573, 4.8047], [-11.064, 14.0607, 7.1889], [-8.0625, 12.9435, 7.1864], [-0.9312, 2.041, -0.0002], [-6.9454, 9.9421, 7.1892], [-2.0627, 5.0065, -0.0001], [-5.0326, 3.9697, 4.8147], [-15.9599, 11.0477, 7.2012], [-3.9483, 12.9611, 4.8035], [-5.0418, 14.0456, 7.1987], [-14.0719, 6.9342, 7.1722], [-6.9617, 8.0709, 0.0001], [-12.967, 15.9773, 7.1951], [-8.0467, 11.0434, 0.0001], [-8.0358, 6.9515, 7.1871], [-0.956, 8.0467, -0.0004], [-6.9604, 15.9639, 7.1985], [-2.0504, 11.0362, -0.0005], [-6.0029, 12.0208, 1.2018], [-5.9946, 12.0149, 3.6017], [-12.002, 11.9972, 1.1989], [-11.9979, 12.0051, 3.6022], [-8.9909, 3.0077, 3.6016], [-8.9985, 15.003, 5.9992], [-6.0302, 6.0273, 1.1974], [-5.9942, 6.0041, 3.5943], [-2.9984, 3.0086, 3.5943], [-15.0025, 15.0101, 5.9962], [-12.0193, 5.9943, 1.1991], [-12.0047, 6.0058, 3.5994], [-11.9964, 6.0133, 5.9972], [-12.0051, 6.0201, 8.3975], [-9.0012, 9.0084, 3.6026], [-8.9999, 9.0103, 6.0043], [-5.9958, 6.0031, 5.9961], [-6.0002, 5.9956, 8.3994], [-2.9968, 9.0012, 3.5995], [-14.9931, 9.009, 5.997], [-14.9867, 9.0012, 8.3974], [-8.9853, 2.9999, 1.2016], [-11.996, 12.0057, 6.004], [-12.0328, 12.0298, 8.4011], [-8.9758, 8.9715, 8.4009], [-2.9749, 2.9706, 1.1975], [-6.0032, 12.0074, 5.999], [-6.0182, 11.996, 8.399], [-15.0103, 15.0057, 8.3996], [-9.0086, 9.0038, 1.1993], [-9.0102, 14.988, 8.3993], [-3.0083, 8.9861, 1.1992]]}}}], "hops, with energies likewise": [{"hop": 1, "from form": 1, "to form": 1, "moves": ["Al goes 2.66 Å, from Al's site to Al's site"], "saddle, eV": {"r²SCAN": 0.57, "PBEsol": 0.56, "RPBE": 0.54}, "r²SCAN Vineyard prefactor from form 1, THz": 2.5}, {"hop": 2, "from form": 1, "to form": 1, "moves": ["Al goes 2.78 Å along about ⟨110⟩, from Al's site to Al's site"], "saddle, eV": {"r²SCAN": 0.52, "PBEsol": 0.46, "RPBE": 0.41}, "r²SCAN Vineyard prefactor from form 1, THz": 48.0}], "directions": {"in the basal plane": {"the hops in one period of r²SCAN's route, each in some orientation and sense": [1, 2], "limiting hop": {"r²SCAN": 1, "PBEsol": 1, "RPBE": 1}, "migration barrier, eV": {"r²SCAN": 0.57, "PBEsol": 0.56, "RPBE": 0.54, "spread": "0.03 eV, or 6% of their mean size"}, "activation energy, with its formation, eV": {"r²SCAN": 1.79, "PBEsol": 1.9, "RPBE": 1.68, "spread": "0.22 eV, or 12% of their mean size"}, "r²SCAN migration volume": 3.0, "rates": {"r²SCAN unstable mode, i THz": 3.7, "r²SCAN Vineyard prefactor from form 1, in the fixed cell, THz": 2.5, "prefactor with thermal expansion, as used, THz": 8.1, "log10 of the passages over one such saddle each way, per second, over the number of defects in the lowest form": {"100 °C": {"r²SCAN": 5.2, "PBEsol": 5.4, "RPBE": 5.6, "spread": 0.4}, "300 °C": {"r²SCAN": 7.9, "PBEsol": 8.0, "RPBE": 8.2, "spread": 0.3}, "400 °C": {"r²SCAN": 8.6, "PBEsol": 8.8, "RPBE": 8.9, "spread": 0.3}}}, "log10 of the defect's own diffusion coefficient at 300 °C, in cm²/s": {"r²SCAN": -7.3, "PBEsol": -7.1, "RPBE": -6.9}, "limiting saddle, in r²SCAN": {"moving atoms": [{"element": "Al", "off the straight line": 0.0, "neighbours": {"Cu": "2 at 2.32", "Al": "4 at 2.79"}, "Bader charge": 1.26, "Bader volume": 12.6}], "structure": {"elements, in order": "Al63Cu32", "positions": [[-3.9697, 11.0243, 2.3968], [-3.9213, 0.9138, -0.0207], [-5.0134, 2.0358, 2.4051], [-11.0242, 3.9698, 0.0029], [-9.9603, 11.0456, 2.3957], [-9.9606, 0.957, -0.0099], [-11.0078, 2.026, 2.4003], [-8.1116, 6.982, 2.425], [-6.9505, 14.0553, 4.8044], [-6.9668, 3.9893, 2.405], [-8.0478, 5.0639, 4.8032], [-5.033, 9.9815, 0.0029], [-4.5015, 4.5012, 1.1999], [-3.9891, 6.9667, -0.0053], [-5.0814, 8.0888, 2.4205], [-2.022, 6.9805, 2.42], [-12.9558, 14.0388, 4.8095], [-12.9171, 3.9212, 2.4204], [-14.0551, 5.0479, 4.8007], [-11.0456, 9.9603, 0.0039], [-9.9815, 5.0329, 2.3968], [-9.9981, 6.9764, -0.0006], [-11.0454, 8.0455, 2.4095], [-11.0286, 9.9773, 4.7918], [-9.9557, 5.0477, 7.2004], [-9.9617, 6.9667, 4.8061], [-11.0496, 8.0534, 7.1975], [-8.0683, 12.9375, 2.4226], [-6.9671, 8.05, 4.8095], [-6.9766, 9.9982, 2.4003], [-8.0464, 11.0504, 4.8143], [-5.0485, 9.9563, 4.798], [-15.9789, 5.0269, 7.2065], [-3.9546, 6.9508, 4.8007], [-5.0425, 8.0376, 7.1922], [-2.0206, 12.8942, 2.4248], [-12.9309, 8.075, 4.8357], [-12.9605, 9.9606, 2.4095], [-14.0392, 11.0442, 4.8061], [-14.0518, 12.9687, 7.1889], [-6.9802, 2.0222, -0.0202], [-12.9523, 9.9563, 7.1977], [-8.0887, 5.0812, -0.0206], [-11.0495, 3.9539, 4.7979], [-9.9839, 11.022, 7.2487], [-9.9555, 12.9595, 4.8143], [-11.0657, 14.0496, 7.1951], [-8.0538, 12.9521, 7.1939], [-0.8909, 2.0206, -0.0252], [-6.9563, 9.9403, 7.1951], [-2.0359, 5.0134, -0.0054], [-5.0204, 3.9821, 4.7498], [-15.958, 11.0503, 7.2004], [-3.9385, 12.9579, 4.8033], [-5.0486, 14.0481, 7.184], [-14.0766, 6.9293, 7.1625], [-6.9819, 8.1118, -0.0252], [-12.9682, 15.9633, 7.1922], [-8.0455, 11.0453, -0.0099], [-8.0373, 6.9541, 7.1889], [-0.9342, 8.0684, -0.0232], [-6.9579, 15.9572, 7.1841], [-2.0262, 11.0078, -0.0007], [-5.9974, 12.0375, 1.1969], [-5.995, 12.0196, 3.6014], [-11.9868, 11.9867, 1.1998], [-11.9885, 12.001, 3.6094], [-8.9863, 3.0074, 3.6013], [-9.0032, 15.0048, 5.9991], [-6.1438, 6.144, 1.1999], [-5.9968, 6.0222, 3.5776], [-2.9803, 3.0057, 3.5776], [-15.0109, 15.0084, 5.9801], [-12.0375, 5.9974, 1.2028], [-12.015, 6.0055, 3.604], [-12.0044, 6.0027, 5.9991], [-12.0072, 6.0134, 8.3942], [-9.005, 9.0175, 3.6095], [-9.0067, 9.0092, 6.0183], [-5.9975, 5.995, 5.9801], [-5.9993, 5.9868, 8.3888], [-2.9971, 8.9908, 3.6041], [-15.0031, 9.0014, 5.9992], [-14.9924, 8.9987, 8.3943], [-8.9684, 3.0051, 1.1969], [-11.9966, 11.9992, 6.0183], [-12.0239, 11.9987, 8.4208], [-9.0071, 8.9819, 8.4207], [-2.8586, 2.8587, 1.1998], [-6.001, 12.0027, 5.9992], [-6.0179, 11.9967, 8.3969], [-15.0191, 15.0066, 8.3888], [-9.0194, 9.0192, 1.1999], [-9.0092, 14.9879, 8.397], [-3.0052, 8.9683, 1.2028]]}}}, "along c": {"the hops in one period of r²SCAN's route, each in some orientation and sense": [1, 2], "limiting hop": {"r²SCAN": 1, "PBEsol": 1, "RPBE": 1}, "energies and rates": "the same as in the basal plane", "log10 of the defect's own diffusion coefficient at 300 °C, in cm²/s": {"r²SCAN": -7.4, "PBEsol": -7.2, "RPBE": -7.1}}}, "for reference, copper's vacancy, calculated alike": {"migration barrier, eV": {"r²SCAN": 0.81, "PBEsol": 0.82, "RPBE": 0.69}, "activation energy, with its formation, eV": {"r²SCAN": 1.96, "PBEsol": 2.07, "RPBE": 1.68}}, "run_times": ["r²SCAN relaxation of the crystal, and its stresses in each functional, in our DFT code (6 atoms): 61 s on 16 vCPUs (AMD EPYC).", "r²SCAN relaxation in our DFT code (96 atoms): 8 s on 16 vCPUs (AMD EPYC).", "r²SCAN single point, with a search for lower electronic states, in our DFT code, 4 runs (95 to 96 atoms): 20 to 33 s each on one H200.", "PBEsol single point, with a search for lower electronic states, in our DFT code, 4 runs (95 to 96 atoms): 11 to 15 s each on one H200.", "RPBE single point, with a search for lower electronic states, in our DFT code, 4 runs (95 to 96 atoms): 12 to 15 s each on one H200.", "r²SCAN vibrations in our DFT code, 5 runs (95 to 96 atoms): 11 to 106 s each on one H200.", "search for forms and paths on a learned potential (95 atoms): 295 s on 16 vCPUs (AMD EPYC).", "r²SCAN single points on proposed structures in our DFT code, 3 runs (95 atoms): 31 to 77 s each on 16 vCPUs (AMD EPYC).", "r²SCAN relaxation in our DFT code (95 atoms): 7 s on one H200.", "r²SCAN climbing-image elastic band in our DFT code, 2 runs (95 atoms): 20 to 21 s each on one H200."]}